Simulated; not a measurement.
{"property": "binding of a point defect to a dislocation", "host": "Rh", "host_structure": "fcc", "dislocation": "1/2⟨110⟩ 60° dislocation", "burgers_vector": "1/2⟨110⟩, 2.67 Å long", "line": "⟨110⟩", "glide_plane": "{111}", "defect": "Mo in place of Rh", "series": ["Substitutes for Rh, and its vacancy, at the 1/2⟨110⟩ 60° dislocation in Rh, by defect", "Mo in place of Rh at the dislocations of Rh, by dislocation", "Substitutional Mo at the 1/2⟨110⟩ 60° dislocation in fcc elements, by host"], "definition": "The defect's energy in the perfect crystal less that at its best place found at the core, each over the same cell without it, so that a positive value means attraction. The defect is defined by the atoms added and removed, and may take any shape.", "cell": "A periodic cell of 630 atoms, 8.0 Å long along the line, has two straight dislocations of opposite sign. Each lies 24 Å from the nearest other, and the cell was strained to cancel its mean normal stresses across the line, which leaves shear stresses of up to 1.8 GPa. Like dislocations repeat every 41 Å on a glide plane, which makes a split or spread core narrower than a lone one. One dislocation takes the defect.", "method": "Plane-wave PAW DFT in our DFT code, at 0 K, with no vibrations or spin–orbit coupling. Every run has a cutoff of 330 eV (the middle of its fade, and below the program's default for many elements), with our DFT code's larger frozen core for Rh, and Gaussian smearing of 0.25 eV. PBEsol relaxed the structures, at its own lattice. The values in r²SCAN and RPBE are single points on those, scaled to each one's own volume. Each supercell's energy follows our DFT code's search for lower electronic states, magnetic ones included. The reference is a perfect supercell of 243 atoms with the same length along the line. Forces are under 0.02 eV/Å, with the atoms over 11 Å across the line from the defect held, on a 1×1×2 k-mesh that is shifted by a quarter step. Half-shifted meshes of 2×3×8 and 3×3×8 in the two cells, run from the same moments with no new search, change PBEsol's binding by -0.01 eV, which is added to each method's value. They also decide between places within 0.08 eV.", "search": "At the core the learned potential PET-MAD made 42 relaxations, from unlike sites and from random leaps. DFT relaxed 6 structures: the lowest of those and some sites picked for their strain or bonding. The perfect crystal was searched likewise, with 1 in DFT.", "known_errors": "This kind of calculation narrowly missed its check against measurements. r²SCAN gave 9 of 13 bindings within a factor of 1.5 (median error 18%), while H in Al, N in Fe, O in Ta and Ag in Al were 36 to 70% too weak. Differences between like cases had 13 of 16 signs right, but a median error of 53%, where 50% was allowed. That covers only the hosts Al, Fe, Ni, Cu, Ag, Ta and W. In a test with embedded-atom potentials, this cell bound a vacancy 15% more strongly in Al and 26% more strongly in Cu than a cell over twice as wide. In 5 DFT repeats, a line at least half as long again changed the binding by 0.015 eV (3%) on average. In 11 random cases, a search twice as wide and from another seed changed none by over 0.03 eV (3%). On nine bindings in Al, Cu, Mo and W, eight of them in smaller cells, r²SCAN in VASP differed by 0.012 eV (2%) on average, and by at most 0.035 eV (9%). On 27 in Al, Nb and Ta it differed by 0.029 eV (4%) on average, and most for Fe, whose moments differed too: by 0.12 eV (14%) in Ta, and by 0.23 eV in Nb, where our DFT code found no binding. In 58 tests of r²SCAN, PBEsol and RPBE on small cells, these settings gave forces within 0.5% of those at 600 eV with the default cores.", "binding_energy_eV": {"PBEsol": 0.24, "r²SCAN": 0.26, "RPBE": 0.2}, "agreement": "All find attraction. They span 0.06 eV, or 26% of their mean size.", "by_place": {"about": "PBEsol's binding at each unlike place that it relaxed, on the relaxations' mesh, plus the finer meshes' change of the best place's binding. So the other rows can be 0.1 eV off.", "columns": ["x from the core's middle (Å)", "y", "the clean site's volume (% over the crystal's)", "nearest atoms", "binding (eV)"], "rows": [[1.3, 3.4, 3.4, "12 Rh at 2.60–2.79 Å", 0.24], [-3.6, 3.4, 4.4, "12 Rh at 2.62–2.78 Å", 0.24], [-2.6, 1.3, 7.3, "12 Rh at 2.57–2.90 Å", 0.15], [3.1, -11.9, -0.2, "12 Rh at 2.64–2.67 Å", 0.0, "between the dislocations"], [-4.4, -3.1, -3.2, "12 Rh at 2.58–2.70 Å", -0.04], [6.0, -0.8, -0.8, "11 Rh at 2.52–2.70 Å", -0.14]]}, "structures_in_PBEsol": {"about": "Of the main states. Atoms are given in Å from the guest, with z along the line, and at the core y normal to {111}. The crystal's nearest neighbours are 2.67 Å apart. A Löwdin charge depends on its basis, and suits only a comparison of the two places.", "clean_core": {"atoms_unlike_the_crystal's_by_common_neighbour_analysis_in_2.67_ang_of_line": {"hcp": 7, "other": 3}}, "at_the_core": {"ang_from_the_core's_middle": 3.7, "side": "away from the extra half-plane (stretched)", "clean_site's_Voronoi_volume_percent_over_the_crystal's": 3.4, "nearest_atoms": "12 Rh at 2.60–2.79 Å", "ang_off_its_site": 0.03, "host_atoms_that_moved_over_0.3_bonds": 0, "Lowdin_charge_e": 0.28, "moment_added_to_the_cell_muB": 0.0, "atoms": ["Mo 0.00 0.00 0.00", "Rh 0.92 -2.10 1.23", "Rh -1.53 -2.11 -0.15", "Rh -0.01 0.02 2.63", "Rh 0.01 0.04 -2.63", "Rh -0.84 2.18 -1.28", "Rh 1.55 2.20 0.11", "Rh 0.91 -2.10 -1.45", "Rh -0.85 2.18 1.38", "Rh 2.41 0.06 -1.25", "Rh -2.40 0.01 1.28", "Rh -2.41 0.02 -1.38", "Rh 2.41 0.06 1.41", "Rh -1.52 -2.13 2.52", "Rh 1.57 2.21 -2.57", "Rh -1.51 -2.12 -2.83", "Rh 1.56 2.20 2.79", "Rh -3.25 2.18 0.01", "Rh 3.34 -2.05 0.00"]}, "in_the_perfect_crystal": {"nearest_atoms": "12 Rh at 2.64–2.66 Å", "ang_off_its_site": 0.0, "host_atoms_that_moved_over_0.3_bonds": 0, "Lowdin_charge_e": 0.26, "moment_added_to_the_cell_muB": 0.0, "atoms": ["Mo 0.00 0.00 0.00", "Rh 0.00 0.00 -2.64", "Rh 0.00 0.00 2.64", "Rh -1.54 -2.17 0.00", "Rh 1.54 2.17 0.00", "Rh 0.77 -2.17 -1.33", "Rh -2.31 0.00 -1.33", "Rh 0.77 -2.17 1.33", "Rh -2.31 0.00 1.33", "Rh -0.77 2.18 1.33", "Rh -0.77 2.18 -1.33", "Rh 2.31 0.00 -1.33", "Rh 2.31 0.00 1.33", "Rh -1.54 -2.18 -2.68", "Rh 1.54 2.18 2.68", "Rh -1.54 -2.18 2.68", "Rh 1.54 2.18 -2.68", "Rh 3.09 -2.18 0.00", "Rh -3.09 2.19 0.00"]}}, "run_times": ["PBEsol relaxation of the host alone in the dipole's cell, with a search for lower electronic states, in our DFT code (630 atoms): 153 s on one H200.", "a search of a defect's sites and shapes, with the learned potential PET-MAD, 2 runs (243 to 630 atoms): 100 to 127 s each on 16 vCPUs (AMD EPYC, Intel Xeon).", "PBEsol relaxation of the defect in the dipole's cell, with a search for lower electronic states, in our DFT code, 5 runs (630 atoms): 138 to 153 s each on one H200.", "PBEsol relaxation of the defect in the dipole's cell, with a search for lower electronic states, in our DFT code (630 atoms): 151 s on one H100.", "PBEsol single point of the host alone in the dipole's cell, on a finer mesh, in our DFT code (630 atoms): 138 s on one H200.", "PBEsol single point of the defect in the dipole's cell, on a finer mesh, in our DFT code (630 atoms): 181 s on one H100.", "PBEsol single point of the defect in the dipole's cell, on a finer mesh, in our DFT code (630 atoms): 124 s on one H200.", "r²SCAN single point of the defect in the dipole's cell, with a search for lower electronic states, in our DFT code (630 atoms): 234 s on one H200.", "r²SCAN single point of the host alone in the dipole's cell, with a search for lower electronic states, in our DFT code (630 atoms): 235 s on one H200.", "RPBE single point of the defect in the dipole's cell, with a search for lower electronic states, in our DFT code (630 atoms): 148 s on one H200.", "RPBE single point of the host alone in the dipole's cell, with a search for lower electronic states, in our DFT code (630 atoms): 135 s on one H200.", "PBEsol relaxation of the host alone in the perfect supercell, with a search for lower electronic states, in our DFT code (243 atoms): 627 s on 16 vCPUs (AMD EPYC).", "PBEsol relaxation of the defect in the perfect supercell, with a search for lower electronic states, in our DFT code (243 atoms): 535 s on 16 vCPUs (AMD EPYC).", "PBEsol single point of the host alone in the perfect supercell, on a finer mesh, in our DFT code (243 atoms): 26 s on one H100.", "PBEsol single point of the defect in the perfect supercell, on a finer mesh, in our DFT code (243 atoms): 29 s on one H200.", "r²SCAN single point of the defect in the perfect supercell, with a search for lower electronic states, in our DFT code (243 atoms): 990 s on 16 vCPUs (AMD EPYC).", "r²SCAN single point of the host alone in the perfect supercell, with a search for lower electronic states, in our DFT code (243 atoms): 1,103 s on 16 vCPUs (AMD EPYC).", "RPBE single point of the defect in the perfect supercell, with a search for lower electronic states, in our DFT code (243 atoms): 514 s on 16 vCPUs (AMD EPYC).", "RPBE single point of the host alone in the perfect supercell, with a search for lower electronic states, in our DFT code (243 atoms): 514 s on 16 vCPUs (AMD EPYC)."]}